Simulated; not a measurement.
{"formula": "Ba4TiIr2O10", "space_group": "Cmc2_1", "property": "orbital make-up of the electronic states", "method": {"name": "r²SCAN, with Löwdin's projections of the states", "program": "our DFT code", "known_error": "In our tests on 61 crystals, our DFT code and VASP agreed within 0.05 eV on a centre and 1 point on a share nine times in ten, but another choice of orbitals often changes a share by 10 to 60% of itself, and typically moves a centre by 0.1 eV, or by 0.3 for an early metal's d and 0.7 for a metal's p."}, "notes": ["Our DFT code projects the states on free atoms' orbitals, made orthogonal by Löwdin's method, and our own script averages over energy, so counts and shares are approximate.", "A shell's centre is the mean energy of the middle 80% of its filled states, over all its element's atoms, and its marks are the means around their 10% and 90% points. Its count includes its share of the bonds, so a formally empty shell has one too.", "What a shell has below the lowest energy that is counted, as in the 2s bands of N, O and F, is left out, so its count can be short.", "Energies are from the valence-band top, and states are counted down to −12 eV, or −17 for Ba 5p. A shell may have gaps between its marks, so its centre is a mean and needn't be a level. Weight in a distant band can pull a mark far out, and the centre too.", "The shares of the highest filled and the lowest empty state are means over any states that are degenerate with them. Those within 0.3 eV can differ, since a flatter band nearby can outweigh that state.", "The rest of the states lies in shells that aren't named, such as most elements' outer s, or in no orbital, as between the atoms. Most metals' empty p shells aren't projected on, so their neighbours' counts and shares take in part of that weight.", "The empty d shell of Ba is projected on for the shares, and not for the counts.", "The d shell of Ba is wide enough to take in part of the neighbours' states, so its weight in the filled states can be too high.", "These states are calculated without spin–orbit coupling, which would split Ba 5p and Ir 5d."], "caution": "The crystal's structure or ground state is in some doubt; see the notes after the results.", "structure": {"cell": {"a": 5.8, "b": 13.322, "c": 13.097}, "sites": [["Ba", "4a", 0, 0.0108, 0], ["Ba", "4a", 0, 0.214, 0.2473], ["Ba", "4a", 0, 0.281, 0.5255], ["Ba", "4a", 0, 0.4878, 0.779], ["Ti", "4a", 0, 0.386, 0.0444], ["Ir", "4a", 0, 0.1274, 0.7404], ["Ir", "4a", 0, 0.2455, 0.8856], ["O", "4a", 0, 0.0185, 0.2316], ["O", "4a", 0, 0.2137, 0.0343], ["O", "4a", 0, 0.2849, 0.7338], ["O", "4a", 0, 0.4802, 0.5352], ["O", "8b", 0.2209, 0.3554, 0.9232], ["O", "8b", 0.2362, 0.1347, 0.8551], ["O", "8b", 0.248, 0.3716, 0.1357]], "relaxed_in": "r²SCAN", "starting_structure": "a guess, made by putting other elements into another crystal's structure, and relaxing or resizing it with learned potentials"}, "values": {"filled_shells": {"Ba 5p": {"electrons_per_atom": 5.9, "centre_eV": -12.06, "lower_mark_eV": -12.4, "upper_mark_eV": -10.9}, "Ti 3d": {"electrons_per_atom": 2.1, "centre_eV": -4.09, "lower_mark_eV": -6.0, "upper_mark_eV": -2.1}, "Ir 5d": {"electrons_per_atom": 6.7, "centre_eV": -3.85, "lower_mark_eV": -6.8, "upper_mark_eV": -0.3}, "O 2p": {"electrons_per_atom": 5.0, "centre_eV": -3.58, "lower_mark_eV": -6.1, "upper_mark_eV": -1.5}}, "shares_within_0.3_eV_of_the_valence_band_top_percent": {"Ir 5d": 49, "O 2p": 45, "Ba 5d": 3, "Ti 3d": 1, "the rest": 2}, "shares_within_0.3_eV_of_the_conduction_band_bottom_percent": {"Ir 5d": 63, "O 2p": 31, "Ba 5d": 3, "Ti 3d": 1, "the rest": 2}, "shares_of_the_highest_filled_state_percent": {"Ir 5d": 49, "O 2p": 47, "Ba 5d": 2, "the rest": 2}, "shares_of_the_lowest_empty_state_percent": {"Ir 5d": 63, "O 2p": 29, "Ti 3d": 2, "Ba 5d": 2, "the rest": 3}}, "ground_state": {"method": "r²SCAN", "program": "our DFT code", "energy_above_hull_meV_per_atom": 0, "magnetic_order": "none"}, "notes_on_the_results": {"notes": ["The highest energy at which Ba 5p holds most of the states is −11.63 eV, and the next band begins 4.10 eV above that.", "The remaining notes are on the crystal's structure and ground state.", "In our tests on compounds of Rh, Ir, Pd, Pt or Au with oxygen or a halogen, so narrow a gap in r²SCAN was typically 45 to 65% narrower than HSE06's, which may itself be too wide."]}, "run_times": {"this_property": ["Our DFT code, r²SCAN single point with density of states, 2 runs (34 atoms, 108 k-points, 605-point k-mesh for the density of states): 3.6 to 3.7 min each on 16 vCPUs (AMD EPYC).", "Of these, the runs added for the analysis of the shells (methods run: r²SCAN) used 60 vCPU-minutes.", "Of these, the runs added for the analysis of the band edges (methods run: r²SCAN) used 58 vCPU-minutes.", "A calculation may also rest on runs that weren't added for it."]}}